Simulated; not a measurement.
{"material": "P2₁/c TlAsS₂(001) on P6₃mc GaN(0001)A", "family": "junctions of semiconductors and insulators", "design": {"substrate": "GaN", "film": "TlAsS2", "fit": 1}, "method": "One abrupt interface between two stoichiometric slabs in vacuum, at 0 K, with the film strained to the substrate. Indices are on the axes of each space group's standard setting. Each crystal was relaxed beforehand in r²SCAN+rVV10 in VASP. The learned potential PET-MAD ranked its faces and endings, and with D3 chose the arrangement, and but for magnetic metals and some other magnets set the film's thinning and inner displacements and each slab's far face, which DFT holds as they are. r²SCAN+rVV10 in our DFT code (PAW, 480 eV, dipole correction) relaxed up to 6 Å on each side of the interface, and the same atoms of each slab alone, for up to three pairs of endings. The values are those of the pair with the highest work of separation less the cost of its two cuts, which is the potential's less what the bare slabs gain in DFT. Band edges are those of the unstrained bulk crystals in HSE06, plus any spin–orbit shift from r²SCAN in VASP, lined up by the atoms' potentials in each slab's middle, and followed to the interface along any field there.", "check_against_measurements": {"summary": "The valence offsets were compared with published measurements on 103 pairs, whatever face was measured, and the conduction offsets on 40, many of them derived from measured gaps. They were 0.91 and 0.93 eV off (root mean square). Half of the valence offsets were within 0.38 eV, but 19 missed by over 1 eV, and the worst by 3.9 eV. Sorted afterwards, those with a face that is said to be made neutral by a partly filled plane, or with a warning of a field, did no better than predicting no change, and those with a gap of over 6 eV were about 1.2 eV off. The work and the dipole are unchecked. About a fifth of the library was added after this comparison: most of its magnets, ordered alloys and semimetals, every crystal of over 24 atoms, and those with Pr, Nd or a noble gas.", "properties": {"valence offset": {"bar": "missed, with a mean error in a change of 0.92 eV, against a bar of 0.35 and 1.76 for predicting no change", "least_change_taken_as_resolved": "0.95 eV"}, "conduction offset": {"bar": "missed, with a mean error in a change of 0.70 eV, against a bar of 0.35 and 1.42 for predicting no change", "least_change_taken_as_resolved": "0.95 eV"}}}, "warnings": ["Only those faces of TlAsS₂ that have small cells were tried, so it may have one of lower energy.", "Nothing tests how far the two crystals would react in time, or whether this interface could be grown. Other faces, endings or oxygen contents can give very different values."], "caution": "Some of these results are doubtful; see the notes after them.", "substrate": {"formula": "GaN", "space_group": "P6_3mc", "lattice_lengths_A": [3.182, 3.182, 5.183], "face": "(0001)A", "cells_in_the_ending": 4, "outer_planes_before_relaxing": "N, Ga₄ at 2.0 Å, N₄ at 2.6 Å", "on_the_relaxed_bare_face": "each element's outermost atom lies at a depth of 0.0 Å for N and 1.1 Å for Ga", "hse06_gap_eV": 3.2, "r2scan_rvv10_gap_without_spin_orbit_coupling_eV": 2.32, "spin_orbit_coupling_included": true, "bare_ionisation_energy_eV": 7.47, "bare_electron_affinity_eV": 4.27}, "film": {"formula": "TlAsS2", "space_group": "P2_1/c", "lattice_lengths_A": [6.108, 11.357, 12.302], "face": "(001)", "cells_in_the_ending": 1, "outer_planes_before_relaxing": "Tl, TlS at 0.7 Å, AsS at 1.1 Å, S₂ at 1.5 Å", "on_the_relaxed_bare_face": "each element's outermost atom lies at a depth of 0.0 Å for Tl, 0.7 Å for S and 0.9 Å for As", "note": "The lattice lengths are the unstrained crystal's, and the bare levels the strained film's.", "hse06_gap_eV": 2.16, "r2scan_rvv10_gap_without_spin_orbit_coupling_eV": 1.78, "spin_orbit_coupling_included": true, "bare_ionisation_energy_eV": 5.21, "bare_electron_affinity_eV": 3.05}, "fit": "1 cell of TlAsS₂(001) on 8 of GaN(0001)A, with [100] along [11-20], in 70.2 Å² and 208 atoms; the film is strained by +4.2% and −2.9% in the plane and −0.5% along its normal", "values": {"valence_offset_eV": 1.32, "conduction_offset_eV": 0.28, "work_of_separation_J_per_m2": 1.6, "shortest_distance_across_A": 1.74, "interface_dipole_eV": -0.94, "alignment": "staggered (type II), with the lower conduction edge in GaN and the higher valence edge in TlAsS₂"}, "standard_errors": {}, "definitions": {"valence_offset_eV": "The film's valence edge less the substrate's.", "conduction_offset_eV": "The film's conduction edge less the substrate's.", "work_of_separation_J_per_m2": "The energy to part the interface into two relaxed slabs, with the film still strained.", "shortest_distance_across_A": "The shortest distance between an atom of the substrate and one of the film.", "interface_dipole_eV": "How far joining raises the film's levels against the substrate's, from where a common vacuum level puts them."}, "search": ["the learned potential PET-MAD, with D3's dispersion, relaxed 32 placings of 2 pairs of endings, and has a work of separation of 1.57 J/m² for this one", "GaN(0001)A is made neutral by a partly filled outer plane, and ends, before relaxing and in 4 cells of its face, in N, Ga₄ at 2.0 Å, N₄ at 2.6 Å", "TlAsS₂ ends, before relaxing and in one cell of its face, in Tl, TlS at 0.7 Å, AsS at 1.1 Å, S₂ at 1.5 Å"], "other_endings": ["in the same DFT with GaN ending in Ga₃, N₄ at 0.6 Å, Ga₄ at 2.6 Å, which ranks 0.97 J/m² behind: valence offset −0.13 eV, conduction offset −1.17 eV, dipole −0.53 eV and work of separation 0.96 J/m², with a bare ionisation energy of 5.61 eV for GaN and Tl–N nearest across (its joined cell's furthest atom, of Tl, moved 1.42 Å; less sure, for a field in a slab, next to no gap in the joined cell, states deep in a bare slab's gap and a rearranged joined cell)"], "bonding": "shortest distance across 1.74 Å (As–N, the film's atom first); contacts within 1.17 times their covalent radii and 0.7 Å of both atoms' shortest: As–N 2.9 per nm² at 1.74–1.80 Å, S–Ga 4.3 per nm² at 2.26–2.33 Å, Tl–Ga 2.9 per nm² at 2.59–2.62 Å", "structure": {"cell_A": [[6.365, 0.0, 0.0], [0.0, 11.024, 0.0], [0.0, 0.0, 60.48]], "symbols": "N N N Ga Ga Ga Ga N N N N Ga Ga Ga Ga N N N N Ga Ga Ga Ga N N N N Ga Ga Ga Ga N N N N Ga Ga Ga Ga N N N N Ga Ga Ga Ga N N N N Ga Ga Ga Ga N N N N Ga Ga Ga Ga N N N N Ga Ga Ga Ga N N N N Ga Ga Ga Ga N N N N Ga Ga Ga Ga N N N N Ga Ga Ga Ga N N N N Ga Ga Ga Ga N N N N Ga Ga Ga Ga N N N N Ga Ga Ga Ga N N N N Ga Ga Ga Ga N N N N Ga Ga Ga Ga N N N N Ga Ga Ga Ga N Tl Tl S As S S S As As S S S As S Tl Tl Tl Tl S As S S S As As S S S As S Tl Tl Tl Tl S As S S S As As S S S As S Tl Tl Tl Tl S As S S S As As S S S As S Tl Tl", "substrate_atoms": 144, "positions_from_the_learned_potential_A": [[3.21, 3.69, 7.36], [1.59, 0.89, 7.36], [6.34, 3.69, 7.36], [1.59, 4.34, 7.97], [2.97, 1.96, 7.97], [4.78, 4.59, 7.91], [0.22, 1.96, 7.97], [1.59, 4.61, 9.9], [3.2, 1.83, 9.9], [4.77, 4.59, 9.93], [6.35, 1.83, 9.9], [4.77, 0.92, 10.54], [3.21, 3.69, 10.54], [1.59, 0.89, 10.54], [6.34, 3.69, 10.54], [4.77, 0.92, 12.49], [3.18, 3.67, 12.49], [1.59, 0.92, 12.49], [-0.0, 3.67, 12.49], [1.59, 4.59, 13.12], [3.18, 1.84, 13.12], [4.77, 4.59, 13.12], [-0.0, 1.84, 13.12], [1.59, 4.59, 15.08], [3.18, 1.84, 15.08], [4.77, 4.59, 15.08], [-0.0, 1.84, 15.08], [4.77, 0.92, 15.72], [3.18, 3.67, 15.72], [1.59, 0.92, 15.72], [-0.0, 3.67, 15.72], [4.77, 0.92, 17.67], [3.18, 3.67, 17.67], [1.59, 0.92, 17.67], [-0.0, 3.67, 17.67], [1.59, 4.59, 18.31], [3.18, 1.84, 18.31], [4.77, 4.59, 18.31], [-0.0, 1.84, 18.31], [1.59, 4.59, 20.26], [3.18, 1.84, 20.26], [4.77, 4.59, 20.26], [-0.0, 1.84, 20.26], [4.77, 0.92, 20.9], [3.18, 3.67, 20.9], [1.59, 0.92, 20.9], [-0.0, 3.67, 20.9], [4.77, 0.92, 22.85], [3.18, 3.67, 22.85], [1.59, 0.92, 22.85], [-0.0, 3.67, 22.85], [1.59, 4.59, 23.49], [3.18, 1.84, 23.49], [4.77, 4.59, 23.49], [-0.0, 1.84, 23.49], [1.63, 4.61, 25.42], [3.16, 1.82, 25.46], [4.78, 4.6, 25.43], [6.34, 1.84, 25.44], [4.77, 0.91, 26.08], [3.21, 3.68, 26.04], [1.55, 0.93, 26.08], [0.03, 3.7, 25.99], [4.74, 0.92, 28.05], [3.24, 3.65, 28.0], [1.47, 0.96, 28.1], [0.1, 3.72, 27.88], [1.66, 4.62, 28.55], [3.12, 1.83, 28.57], [4.87, 4.48, 28.7], [6.23, 1.99, 28.7], [5.41, 3.15, 30.17], [0.03, 9.2, 7.36], [4.78, 6.4, 7.36], [3.16, 9.2, 7.36], [4.77, 9.86, 7.97], [6.15, 7.47, 7.97], [1.59, 10.11, 7.91], [3.4, 7.47, 7.97], [4.77, 10.12, 9.9], [0.01, 7.34, 9.9], [1.59, 10.11, 9.93], [3.17, 7.34, 9.9], [1.59, 6.43, 10.54], [0.02, 9.2, 10.54], [4.77, 6.4, 10.54], [3.16, 9.2, 10.54], [1.59, 6.43, 12.49], [-0.0, 9.19, 12.49], [4.77, 6.43, 12.49], [3.18, 9.19, 12.49], [4.77, 10.11, 13.12], [6.36, 7.35, 13.12], [1.59, 10.11, 13.12], [3.18, 7.35, 13.12], [4.77, 10.11, 15.08], [6.36, 7.35, 15.08], [1.59, 10.11, 15.08], [3.18, 7.35, 15.08], [1.59, 6.43, 15.72], [-0.0, 9.19, 15.72], [4.77, 6.43, 15.72], [3.18, 9.19, 15.72], [1.59, 6.43, 17.67], [-0.0, 9.19, 17.67], [4.77, 6.43, 17.67], [3.18, 9.19, 17.67], [4.77, 10.11, 18.31], [6.36, 7.35, 18.31], [1.59, 10.11, 18.31], [3.18, 7.35, 18.31], [4.77, 10.11, 20.26], [6.36, 7.35, 20.26], [1.59, 10.11, 20.26], [3.18, 7.35, 20.26], [1.59, 6.43, 20.9], [-0.0, 9.19, 20.9], [4.77, 6.43, 20.9], [3.18, 9.19, 20.9], [1.59, 6.43, 22.85], [-0.0, 9.19, 22.85], [4.77, 6.43, 22.85], [3.18, 9.19, 22.85], [4.77, 10.11, 23.49], [6.36, 7.35, 23.49], [1.59, 10.11, 23.49], [3.18, 7.35, 23.49], [4.77, 10.11, 25.45], [6.35, 7.33, 25.46], [1.58, 10.11, 25.48], [3.19, 7.35, 25.46], [1.6, 6.45, 26.07], [6.34, 9.16, 26.08], [4.76, 6.41, 26.13], [3.19, 9.18, 26.08], [1.6, 6.45, 28.02], [6.32, 9.14, 28.06], [4.75, 6.36, 28.12], [3.18, 9.2, 28.03], [4.75, 10.09, 28.73], [6.36, 7.29, 28.73], [1.55, 10.1, 28.53], [3.17, 7.35, 28.76], [2.98, 7.57, 30.62], [5.81, 6.18, 53.12], [2.37, 3.21, 52.73], [2.5, 6.19, 52.44], [3.72, 9.21, 52.21], [5.89, 8.86, 52.08], [3.69, 0.42, 51.8], [5.6, 3.14, 51.74], [5.94, 0.84, 51.56], [2.74, 6.38, 50.27], [3.02, 8.67, 50.06], [4.99, 5.92, 49.99], [2.73, 3.28, 49.77], [4.9, 3.65, 49.6], [6.19, 0.69, 49.39], [6.24, 8.81, 49.11], [2.82, 0.58, 48.51], [1.09, 4.68, 47.3], [3.95, 7.51, 46.67], [4.12, 4.6, 46.44], [5.41, 1.59, 46.28], [1.21, 1.99, 46.08], [5.29, 10.38, 45.87], [0.82, 7.62, 45.7], [1.16, 9.89, 45.55], [4.36, 4.37, 44.27], [4.7, 2.09, 44.11], [0.23, 4.86, 43.94], [4.3, 7.49, 43.74], [0.11, 7.1, 43.54], [1.39, 10.1, 43.39], [1.56, 1.98, 43.15], [4.42, 10.19, 42.52], [2.67, 6.01, 41.36], [5.54, 3.19, 40.74], [5.7, 6.09, 40.49], [0.63, 9.11, 40.35], [2.79, 8.7, 40.15], [0.51, 0.32, 39.94], [2.4, 3.08, 39.77], [2.74, 0.8, 39.61], [5.94, 6.32, 38.33], [6.27, 8.6, 38.19], [1.81, 5.82, 38.01], [5.88, 3.2, 37.8], [1.68, 3.57, 37.6], [2.98, 0.58, 37.45], [3.13, 8.7, 37.21], [6.01, 0.5, 36.59], [4.48, 4.71, 35.31], [1.35, 7.27, 34.8], [1.18, 4.33, 34.6], [1.62, 2.2, 34.33], [3.82, 2.19, 33.69], [2.22, 9.92, 33.64], [4.81, 7.73, 34.06], [4.49, 9.77, 33.51], [6.2, 3.78, 31.66], [0.54, 1.73, 32.37], [2.01, 4.43, 30.84], [6.17, 7.08, 30.98], [1.96, 6.65, 31.67], [4.95, 10.38, 31.0], [3.45, 1.75, 31.18], [1.84, 9.75, 31.1]], "relaxed_positions_A": [[3.21, 3.69, 7.36], [1.59, 0.89, 7.36], [6.34, 3.69, 7.36], [1.59, 4.34, 7.97], [2.97, 1.96, 7.97], [4.78, 4.59, 7.91], [0.22, 1.96, 7.97], [1.59, 4.61, 9.9], [3.2, 1.83, 9.9], [4.77, 4.59, 9.93], [6.35, 1.83, 9.9], [4.77, 0.92, 10.54], [3.21, 3.69, 10.54], [1.59, 0.89, 10.54], [6.34, 3.69, 10.54], [4.77, 0.92, 12.49], [3.18, 3.67, 12.49], [1.59, 0.92, 12.49], [0.0, 3.67, 12.49], [1.59, 4.59, 13.12], [3.18, 1.84, 13.12], [4.77, 4.59, 13.12], [0.0, 1.84, 13.12], [1.59, 4.59, 15.08], [3.18, 1.84, 15.08], [4.77, 4.59, 15.08], [0.0, 1.84, 15.08], [4.77, 0.92, 15.72], [3.18, 3.67, 15.72], [1.59, 0.92, 15.72], [0.0, 3.67, 15.72], [4.77, 0.92, 17.67], [3.18, 3.67, 17.67], [1.59, 0.92, 17.67], [0.0, 3.67, 17.67], [1.59, 4.59, 18.31], [3.18, 1.84, 18.31], [4.77, 4.59, 18.31], [0.0, 1.84, 18.31], [1.59, 4.59, 20.26], [3.18, 1.84, 20.26], [4.77, 4.59, 20.26], [0.0, 1.84, 20.26], [4.77, 0.92, 20.9], [3.18, 3.67, 20.9], [1.59, 0.92, 20.9], [0.0, 3.67, 20.9], [4.77, 0.92, 22.85], [3.18, 3.67, 22.85], [1.59, 0.92, 22.85], [0.0, 3.67, 22.85], [1.59, 4.59, 23.49], [3.18, 1.84, 23.49], [4.77, 4.59, 23.49], [0.0, 1.84, 23.49], [1.63, 4.61, 25.41], [3.16, 1.82, 25.45], [4.78, 4.6, 25.42], [6.34, 1.84, 25.43], [4.76, 0.91, 26.08], [3.21, 3.67, 26.05], [1.55, 0.93, 26.09], [0.03, 3.7, 25.99], [4.75, 0.91, 28.04], [3.24, 3.65, 28.0], [1.47, 0.95, 28.1], [0.11, 3.73, 27.88], [1.66, 4.61, 28.57], [3.12, 1.82, 28.6], [4.87, 4.47, 28.71], [6.24, 1.99, 28.7], [5.41, 3.14, 30.17], [0.03, 9.2, 7.36], [4.78, 6.4, 7.36], [3.16, 9.2, 7.36], [4.77, 9.86, 7.97], [6.15, 7.47, 7.97], [1.59, 10.11, 7.91], [3.4, 7.47, 7.97], [4.77, 10.12, 9.9], [0.01, 7.34, 9.9], [1.59, 10.11, 9.93], [3.17, 7.34, 9.9], [1.59, 6.43, 10.54], [0.02, 9.2, 10.54], [4.77, 6.4, 10.54], [3.16, 9.2, 10.54], [1.59, 6.43, 12.49], [0.0, 9.19, 12.49], [4.77, 6.43, 12.49], [3.18, 9.19, 12.49], [4.77, 10.11, 13.12], [6.36, 7.35, 13.12], [1.59, 10.11, 13.12], [3.18, 7.35, 13.12], [4.77, 10.11, 15.08], [6.36, 7.35, 15.08], [1.59, 10.11, 15.08], [3.18, 7.35, 15.08], [1.59, 6.43, 15.72], [0.0, 9.19, 15.72], [4.77, 6.43, 15.72], [3.18, 9.19, 15.72], [1.59, 6.43, 17.67], [0.0, 9.19, 17.67], [4.77, 6.43, 17.67], [3.18, 9.19, 17.67], [4.77, 10.11, 18.31], [6.36, 7.35, 18.31], [1.59, 10.11, 18.31], [3.18, 7.35, 18.31], [4.77, 10.11, 20.26], [6.36, 7.35, 20.26], [1.59, 10.11, 20.26], [3.18, 7.35, 20.26], [1.59, 6.43, 20.9], [0.0, 9.19, 20.9], [4.77, 6.43, 20.9], [3.18, 9.19, 20.9], [1.59, 6.43, 22.85], [0.0, 9.19, 22.85], [4.77, 6.43, 22.85], [3.18, 9.19, 22.85], [4.77, 10.11, 23.49], [6.36, 7.35, 23.49], [1.59, 10.11, 23.49], [3.18, 7.35, 23.49], [4.77, 10.1, 25.44], [6.35, 7.33, 25.45], [1.58, 10.1, 25.47], [3.2, 7.35, 25.45], [1.6, 6.44, 26.08], [6.34, 9.16, 26.09], [4.77, 6.41, 26.14], [3.19, 9.18, 26.08], [1.6, 6.45, 28.02], [6.33, 9.14, 28.05], [4.75, 6.36, 28.12], [3.18, 9.2, 28.03], [4.76, 10.09, 28.74], [6.36, 7.29, 28.74], [1.55, 10.1, 28.57], [3.17, 7.35, 28.77], [2.98, 7.6, 30.62], [5.95, 6.13, 53.01], [2.51, 3.16, 52.62], [2.64, 6.14, 52.33], [3.86, 9.16, 52.11], [6.03, 8.8, 51.98], [3.83, 0.37, 51.7], [5.74, 3.09, 51.64], [6.07, 0.79, 51.45], [2.87, 6.33, 50.17], [3.16, 8.62, 49.95], [5.13, 5.87, 49.89], [2.87, 3.22, 49.66], [5.04, 3.6, 49.5], [6.32, 0.63, 49.28], [6.38, 8.75, 49.0], [2.96, 0.53, 48.41], [1.23, 4.63, 47.19], [4.09, 7.45, 46.57], [4.26, 4.55, 46.33], [5.55, 1.54, 46.18], [1.35, 1.93, 45.98], [5.43, 10.32, 45.77], [0.96, 7.56, 45.6], [1.3, 9.84, 45.45], [4.49, 4.32, 44.17], [4.84, 2.04, 44.01], [0.36, 4.81, 43.83], [4.44, 7.43, 43.63], [0.24, 7.05, 43.43], [1.53, 10.05, 43.29], [1.7, 1.93, 43.04], [4.56, 10.14, 42.42], [2.81, 5.95, 41.26], [5.68, 3.14, 40.64], [5.84, 6.04, 40.39], [0.77, 9.05, 40.25], [2.93, 8.65, 40.05], [0.64, 0.27, 39.84], [2.54, 3.02, 39.67], [2.88, 0.75, 39.51], [6.08, 6.26, 38.23], [6.41, 8.54, 38.09], [1.95, 5.76, 37.91], [6.02, 3.15, 37.69], [1.82, 3.52, 37.5], [3.12, 0.52, 37.34], [3.27, 8.65, 37.1], [6.15, 0.44, 36.48], [4.57, 4.66, 35.36], [1.3, 7.32, 34.82], [1.14, 4.4, 34.54], [1.62, 2.26, 34.36], [3.82, 2.24, 33.71], [2.19, 9.98, 33.63], [4.73, 7.69, 33.97], [4.46, 9.75, 33.5], [6.18, 3.76, 31.68], [0.55, 1.72, 32.41], [2.04, 4.44, 30.86], [6.18, 7.1, 30.99], [2.0, 6.66, 31.69], [4.94, 10.38, 31.01], [3.45, 1.77, 31.2], [1.8, 9.77, 31.12]], "largest_force_eV_per_A": 0.045}, "notes_on_the_results": {"warnings": ["The slab of GaN carries a field, by which its levels are put 0.19 eV lower at the interface than in its middle. The values are less sure for that.", "Alone, the slab of GaN has states deep in its gap, as a face that isn't fully reconstructed does. Its bare levels, the dipole and the work may therefore be far from a real surface's, and so may the line-up where the crystals hardly bond.", "The joined cell has next to no gap in r²SCAN, so the offsets depend on how the states there are filled.", "The joined cell has rearranged, moving an atom of N in GaN by 1.7 Å and an atom of S in TlAsS₂ by 1.9 Å, and another search could end elsewhere.", "Alone, the slab of GaN has rearranged, moving an atom of N by 2.0 Å. Its bare levels are that slab's, and the work is measured against it."]}, "run_times": ["structure search with the learned potential PET-MAD and D3 (208 atoms): 517 s on 16 vCPUs (AMD EPYC).", "r²SCAN+rVV10 potentials and edges of a bulk crystal in our DFT code, 2 runs (4 to 32 atoms): 6 to 12 s each on 16 vCPUs (AMD EPYC, Intel Xeon).", "HSE06 band edges of a bulk crystal in our DFT code (4 atoms): 9 s on 16 vCPUs (Intel Xeon).", "HSE06 band edges of a bulk crystal in our DFT code (32 atoms): 22 s on 60 vCPUs (AMD EPYC).", "r²SCAN+rVV10 relaxation of a slab in our DFT code, 5 runs (64 to 208 atoms): 79 to 1,370 s each on 16 vCPUs (Intel Xeon).", "r²SCAN+rVV10 single point of a slab in our DFT code, 5 runs (64 to 208 atoms): 45 to 730 s each on 16 vCPUs (Intel Xeon)."]}